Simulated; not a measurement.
{"material": "P4₂/mnm RuO₂(110) on P6₃/mmc BN(0001)", "family": "metals on semiconductors and insulators", "design": {"substrate": "BN", "film": "RuO2", "fit": 1}, "method": "One abrupt interface between two stoichiometric slabs in vacuum, at 0 K, with the film strained to the substrate. Indices are on the axes of each space group's standard setting. Each crystal was relaxed beforehand in r²SCAN+rVV10 in VASP. The learned potential PET-MAD ranked its faces and endings, and with D3 chose the arrangement, and but for magnetic metals and some other magnets set the film's thinning and inner displacements and each slab's far face, which DFT holds as they are. r²SCAN+rVV10 in our DFT code (PAW, 480 eV, dipole correction) relaxed up to 6 Å on each side of the interface, and the same atoms of each slab alone, for up to three pairs of endings. The values are those of the pair with the highest work of separation less the cost of its two cuts, which is the potential's less what the bare slabs gain in DFT. Band edges are those of the unstrained bulk crystals in HSE06, plus any spin–orbit shift from r²SCAN in VASP, lined up by the atoms' potentials in each slab's middle, and followed to the interface along any field there.", "check_against_measurements": {"summary": "The barriers were compared with published measurements on 249 pairs, whatever face was measured and with a pair's two barriers related by its measured gap, and were 0.45 eV off for electrons and 0.53 for holes (root mean square), with the largest misses on wide gaps. Their differences between two substrates under one metal beat predicting none, though for electrons only narrowly without the gaps of over 5 eV, but those between two metals on one substrate didn't: they were 0.44 eV off against 0.38, though 70% of those measured at 0.2 eV or more had the right sign. The works were compared with those of 62 pairs, mostly from liquid drops on ceramics or glass and then raised by 28% (the median by which the solid metals' calculated surface energies exceed their liquids' measured surface tensions), and were 0.76 J/m² too high on average, most of all on nitrides, SiC and diamond, and their differences were worse than predicting none (1.04 against 0.54 J/m²). The dipole is unchecked. Where two metals' barriers were calculated to differ by 0.65 eV or more, the measured difference was typically a third of that, so a ranking of metals is the calculation's, and may not hold in real contacts. The 25 electron barriers that were calculated at 0.6 eV or less, with 1.5 eV or more for holes, were 0.5 eV too low on average. About a fifth of the library was added after this comparison: most of its magnets, ordered alloys and semimetals, every crystal of over 24 atoms, and those with Pr, Nd or a noble gas. Eleven electron barriers with those metals, seven of them Cr's, were then 0.77 eV off, or 0.43 without Cr on BN, which was 2.2 eV too low. Three more were stopped unfinished.", "properties": {"electron barrier": {"bar": "missed, with an error in a change of substrate of 0.63 eV, against a bar of 0.40 and 1.31 for predicting no change", "least_change_taken_as_resolved": "0.65 eV"}, "hole barrier": {"bar": "missed, with an error in a change of substrate of 0.80 eV, against a bar of 0.40 and 1.71 for predicting no change", "least_change_taken_as_resolved": "0.8 eV"}}, "failed": {"a barrier's change between two metals on one substrate": "an error of 0.44 eV, against a bar of 0.40 and 0.38 for predicting no change", "work of separation": "an error in a change of 1.04 J/m², against a bar of 0.45 and 0.54 for predicting no change"}}, "known_limit": "Against measurements of liquid metals on crystals with a gap, this method's works of separation did worse than predicting no change. They are those of ideal, clean faces, and can be many times the measured ones, above all on diamond, SiC and nitrides.", "warnings": ["Nothing tests how far the two crystals would react in time, or whether this interface could be grown. Other faces, endings or oxygen contents can give very different values."], "substrate": {"formula": "BN", "space_group": "P6_3/mmc", "lattice_lengths_A": [2.502, 2.502, 6.471], "face": "(0001)", "cells_in_the_ending": 1, "outer_planes_before_relaxing": "BN, BN at 3.2 Å", "on_the_relaxed_bare_face": "each element's outermost atom lies at a depth of 0.0 Å for B and 0.0 Å for N", "hse06_gap_eV": 5.52, "r2scan_rvv10_gap_without_spin_orbit_coupling_eV": 4.72, "spin_orbit_coupling_included": false, "bare_ionisation_energy_eV": 6.58, "bare_electron_affinity_eV": 1.07}, "film": {"formula": "RuO2", "space_group": "P4_2/mnm", "lattice_lengths_A": [4.469, 4.469, 3.11], "face": "(110)", "cells_in_the_ending": 1, "outer_planes_before_relaxing": "O, Ru₂O₂ at 1.2 Å, O at 2.5 Å", "on_the_relaxed_bare_face": "each element's outermost atom lies at a depth of 0.0 Å for O and 1.1 Å for Ru", "note": "The lattice lengths are the unstrained crystal's, and the bare levels the strained film's.", "bare_work_function_eV": 5.5}, "fit": "4 cells of RuO₂(110) on 15 of BN(0001), with [1-1-2] along [7-5-20], in 81.3 Å² and 276 atoms; the film is strained by +2.9% and +0.6% in the plane and −0.2% along its normal", "values": {"electron_barrier_eV": 4.64, "hole_barrier_eV": 0.88, "work_of_separation_J_per_m2": 0.37, "shortest_distance_across_A": 1.65, "interface_dipole_eV": -0.21}, "standard_errors": {}, "definitions": {"electron_barrier_eV": "The substrate's conduction edge less the Fermi level.", "hole_barrier_eV": "The Fermi level less the substrate's valence edge.", "work_of_separation_J_per_m2": "The energy to part the interface into two relaxed slabs, with the film still strained.", "shortest_distance_across_A": "The shortest distance between an atom of the substrate and one of the film.", "interface_dipole_eV": "How far joining raises the film's levels against the substrate's, from where a common vacuum level puts them."}, "search": ["the learned potential PET-MAD, with D3's dispersion, relaxed 32 placings, and has a work of separation of 0.51 J/m² for this one", "BN ends, before relaxing and in one cell of its face, in BN, BN at 3.2 Å", "RuO₂ ends, before relaxing and in one cell of its face, in O, Ru₂O₂ at 1.2 Å, O at 2.5 Å"], "other_endings": [], "bonding": "shortest distance across 1.65 Å (O–B, the film's atom first); contacts within 1.17 times their covalent radii and 0.7 Å of both atoms' shortest: O–B 2.5 per nm² at 1.65 Å", "structure": {"cell_A": [[-2.502, 8.668, 0.0], [-8.758, -2.167, 0.0], [0.0, 0.0, 44.8]], "symbols": "B N B N B N B N B N B N B N B N B N B N B N B N B N B N B N B N B N B N B N B N B N B N B N B N B N B N B N B N B N B N B N B N B N B N B N B N B N B N B N B N B N B N B N B N B N B N B N B N B N B N B N B N B N B N B N B N B N B N B N B N B N B N B N B N B N B N B N B N B N B N B N B N B N B N B N B N B N B N B N B N B N B N B N B N B N B N B N B N B N B N O Ru Ru O O O O Ru Ru O O O O Ru Ru O O O O Ru Ru O O O O Ru Ru O O O O Ru Ru O O O O Ru Ru O O O O Ru Ru O O O O Ru Ru O O O O Ru Ru O O O O Ru Ru O O O O Ru Ru O O O O Ru Ru O O O O Ru Ru O O O O Ru Ru O O O O Ru Ru O O O", "substrate_atoms": 180, "positions_from_the_learned_potential_A": [[-7.49, 1.44, 7.17], [-6.24, 0.72, 7.17], [-6.27, 0.71, 10.49], [-7.52, 1.44, 10.49], [-7.51, 1.44, 13.86], [-6.26, 0.72, 13.86], [-6.26, 0.72, 17.09], [-7.51, 1.44, 17.09], [-7.51, 1.45, 20.47], [-6.26, 0.72, 20.44], [-6.24, 0.7, 23.83], [-7.5, 1.42, 24.12], [-8.74, 3.61, 7.17], [-7.49, 2.89, 7.17], [-7.52, 2.88, 10.49], [-8.77, 3.6, 10.49], [-8.76, 3.61, 13.86], [-7.51, 2.89, 13.86], [-7.51, 2.89, 17.09], [-8.76, 3.61, 17.09], [-8.76, 3.61, 20.5], [-7.5, 2.89, 20.49], [-7.51, 2.9, 24.12], [-8.73, 3.6, 24.07], [-9.99, 5.78, 7.17], [-8.74, 5.06, 7.17], [-8.77, 5.05, 10.49], [-10.02, 5.77, 10.49], [-10.01, 5.78, 13.86], [-8.76, 5.06, 13.86], [-8.76, 5.06, 17.09], [-10.01, 5.78, 17.09], [-10.01, 5.77, 20.46], [-8.75, 5.06, 20.47], [-8.73, 5.09, 24.26], [-10.01, 5.78, 23.79], [-4.99, 1.44, 7.17], [-3.74, 0.72, 7.17], [-3.76, 0.71, 10.49], [-5.01, 1.44, 10.49], [-5.0, 1.44, 13.86], [-3.75, 0.72, 13.86], [-3.75, 0.72, 17.09], [-5.0, 1.44, 17.09], [-5.01, 1.44, 20.44], [-3.75, 0.73, 20.4], [-3.75, 0.72, 23.49], [-5.0, 1.45, 23.67], [-6.24, 3.61, 7.17], [-4.99, 2.89, 7.17], [-5.01, 2.88, 10.49], [-6.27, 3.6, 10.49], [-6.26, 3.61, 13.86], [-5.0, 2.89, 13.86], [-5.0, 2.89, 17.09], [-6.26, 3.61, 17.09], [-6.25, 3.61, 20.47], [-5.01, 2.89, 20.44], [-4.98, 2.89, 23.83], [-6.22, 3.62, 24.12], [-7.49, 5.78, 7.17], [-6.24, 5.06, 7.17], [-6.27, 5.05, 10.49], [-7.52, 5.77, 10.49], [-7.51, 5.78, 13.86], [-6.26, 5.06, 13.86], [-6.26, 5.06, 17.09], [-7.51, 5.78, 17.09], [-7.51, 5.78, 20.46], [-6.25, 5.06, 20.45], [-6.24, 5.08, 23.87], [-7.47, 5.79, 23.78], [-6.24, -0.72, 7.17], [-7.49, 7.22, 7.17], [-7.52, 7.21, 10.49], [-6.27, -0.73, 10.49], [-6.26, -0.72, 13.86], [-7.51, 7.22, 13.86], [-7.51, 7.22, 17.09], [-6.26, -0.72, 17.09], [-6.25, -0.73, 20.45], [-7.5, 7.22, 20.43], [-7.49, 7.22, 23.62], [-6.25, -0.73, 23.66], [-2.49, 1.44, 7.17], [-1.23, 0.72, 7.17], [-1.26, 0.71, 10.49], [-2.51, 1.44, 10.49], [-2.5, 1.44, 13.86], [-1.25, 0.72, 13.86], [-1.25, 0.72, 17.09], [-2.5, 1.44, 17.09], [-2.5, 1.45, 20.43], [-1.25, 0.72, 20.41], [-1.24, 0.72, 23.55], [-2.49, 1.44, 23.43], [-3.74, 3.61, 7.17], [-2.49, 2.89, 7.17], [-2.51, 2.88, 10.49], [-3.76, 3.6, 10.49], [-3.75, 3.61, 13.86], [-2.5, 2.89, 13.86], [-2.5, 2.89, 17.09], [-3.75, 3.61, 17.09], [-3.75, 3.61, 20.45], [-2.5, 2.89, 20.43], [-2.48, 2.89, 23.62], [-3.75, 3.62, 23.66], [-4.99, 5.78, 7.17], [-3.74, 5.06, 7.17], [-3.76, 5.05, 10.49], [-5.01, 5.77, 10.49], [-5.0, 5.78, 13.86], [-3.75, 5.06, 13.86], [-3.75, 5.06, 17.09], [-5.0, 5.78, 17.09], [-5.0, 5.78, 20.44], [-3.75, 5.06, 20.44], [-3.73, 5.06, 23.72], [-4.99, 5.79, 23.71], [-3.74, -0.72, 7.17], [-4.99, 7.22, 7.17], [-5.01, 7.21, 10.49], [-3.76, -0.73, 10.49], [-3.75, -0.72, 13.86], [-5.0, 7.22, 13.86], [-5.0, 7.22, 17.09], [-3.75, -0.72, 17.09], [-3.75, -0.72, 20.43], [-5.0, 7.22, 20.41], [-5.0, 7.23, 23.54], [-3.74, -0.72, 23.43], [-8.74, -0.72, 7.17], [-7.49, -1.44, 7.17], [-7.52, -1.45, 10.49], [-8.77, -0.73, 10.49], [-8.76, -0.72, 13.86], [-7.51, -1.44, 13.86], [-7.51, -1.44, 17.09], [-8.76, -0.72, 17.09], [-8.75, -0.73, 20.45], [-7.5, -1.45, 20.44], [-7.5, -1.46, 23.73], [-8.75, -0.73, 23.71], [-1.23, 3.61, 7.17], [-8.74, 0.72, 7.17], [-8.77, 0.71, 10.49], [-1.26, 3.6, 10.49], [-1.25, 3.61, 13.86], [-8.76, 0.72, 13.86], [-8.76, 0.72, 17.09], [-1.25, 3.61, 17.09], [-1.25, 3.61, 20.47], [-8.76, 0.72, 20.46], [-8.77, 0.71, 23.87], [-1.24, 3.58, 23.78], [-2.49, 5.78, 7.17], [-9.99, 2.89, 7.17], [-10.02, 2.88, 10.49], [-2.51, 5.77, 10.49], [-2.5, 5.78, 13.86], [-10.01, 2.89, 13.86], [-10.01, 2.89, 17.09], [-2.5, 5.78, 17.09], [-2.5, 5.78, 20.46], [-10.01, 2.89, 20.47], [-10.03, 2.85, 24.26], [-2.51, 5.79, 23.79], [-3.74, 7.95, 7.17], [-2.49, 7.22, 7.17], [-2.51, 7.21, 10.49], [-3.76, 7.94, 10.49], [-3.75, 7.95, 13.86], [-2.5, 7.22, 13.86], [-2.5, 7.22, 17.09], [-3.75, 7.95, 17.09], [-3.75, 7.95, 20.42], [-2.5, 7.23, 20.44], [-2.49, 7.22, 23.72], [-3.74, 7.95, 23.55], [-4.38, 6.5, 37.63], [-4.68, -0.54, 36.38], [-5.15, 5.15, 36.56], [-6.9, 6.15, 36.53], [-6.54, -1.28, 36.53], [-4.37, 6.5, 35.28], [-4.68, -0.54, 34.52], [-4.37, 6.5, 33.34], [-7.97, 6.77, 33.31], [-7.19, -0.9, 33.32], [-6.24, 5.78, 33.32], [-4.68, -0.54, 32.1], [-4.36, 6.5, 31.39], [-4.68, -0.55, 30.17], [-5.15, 5.14, 30.17], [-6.88, 6.14, 30.17], [-6.55, -1.27, 30.18], [-4.36, 6.5, 28.97], [-4.68, -0.55, 28.25], [-4.36, 6.49, 27.11], [-7.96, 6.78, 26.99], [-7.21, -0.9, 26.94], [-6.22, 5.77, 26.96], [-4.7, -0.52, 25.94], [-0.31, 0.54, 37.63], [-3.12, 2.16, 36.38], [-3.59, 7.86, 36.56], [-2.84, 0.2, 36.53], [-4.97, 1.43, 36.53], [-0.3, 0.54, 35.28], [-3.12, 2.17, 34.52], [-0.3, 0.54, 33.34], [-3.9, 0.81, 33.31], [-5.62, 1.81, 33.32], [-2.17, -0.18, 33.32], [-3.12, 2.17, 32.1], [-0.3, 0.54, 31.39], [-3.12, 2.17, 30.17], [-3.58, 7.85, 30.18], [-2.81, 0.18, 30.18], [-4.99, 1.44, 30.17], [-0.3, 0.53, 28.97], [-3.12, 2.17, 28.25], [-0.3, 0.53, 27.11], [-3.9, 0.81, 26.99], [-5.66, 1.82, 26.96], [-2.15, -0.21, 26.97], [-3.14, 2.16, 25.93], [-5.94, 3.79, 37.63], [-8.75, 5.41, 36.38], [-6.72, 2.44, 36.56], [-8.47, 3.45, 36.53], [-10.6, 4.68, 36.53], [-5.93, 3.79, 35.28], [-8.75, 5.42, 34.52], [-5.93, 3.79, 33.34], [-9.53, 4.06, 33.31], [-2.5, 7.23, 33.32], [-7.8, 3.07, 33.32], [-8.75, 5.42, 32.1], [-5.93, 3.79, 31.39], [-8.74, 5.42, 30.17], [-6.71, 2.44, 30.16], [-8.44, 3.43, 30.16], [-10.62, 4.69, 30.17], [-5.93, 3.8, 28.94], [-8.75, 5.43, 28.23], [-5.95, 3.79, 27.06], [-9.53, 4.06, 27.04], [-2.5, 7.22, 26.99], [-7.8, 3.06, 27.01], [-8.72, 5.36, 25.82], [-7.5, 1.08, 37.63], [-1.56, 4.87, 36.38], [-8.28, -0.27, 36.56], [-1.27, 2.9, 36.53], [-3.41, 4.13, 36.53], [-7.5, 1.08, 35.28], [-1.55, 4.87, 34.52], [-7.49, 1.09, 33.34], [-2.34, 3.52, 33.31], [-4.06, 4.52, 33.32], [-9.37, 0.36, 33.32], [-1.55, 4.88, 32.1], [-7.49, 1.08, 31.39], [-1.56, 4.87, 30.16], [-8.27, -0.27, 30.17], [-1.24, 2.89, 30.17], [-3.43, 4.15, 30.17], [-7.49, 1.08, 28.93], [-1.57, 4.86, 28.23], [-7.51, 1.09, 27.05], [-2.34, 3.5, 26.99], [-4.08, 4.53, 26.95], [-9.36, 0.33, 26.96], [-1.5, 4.88, 25.82]], "relaxed_positions_A": [[-7.49, 1.44, 7.17], [-6.24, 0.72, 7.17], [-6.27, 0.71, 10.49], [-7.52, 1.44, 10.49], [-7.51, 1.44, 13.86], [-6.26, 0.72, 13.86], [-6.26, 0.72, 17.09], [-7.51, 1.44, 17.09], [-7.51, 1.44, 20.43], [-6.26, 0.71, 20.42], [-6.25, 0.69, 23.9], [-7.5, 1.4, 24.27], [-8.74, 3.61, 7.17], [-7.49, 2.89, 7.17], [-7.52, 2.88, 10.49], [-8.77, 3.6, 10.49], [-8.76, 3.61, 13.86], [-7.51, 2.89, 13.86], [-7.51, 2.89, 17.09], [-8.76, 3.61, 17.09], [-8.76, 3.61, 20.45], [-7.51, 2.88, 20.46], [-7.51, 2.89, 24.2], [-8.73, 3.59, 24.05], [-9.99, 5.78, 7.17], [-8.74, 5.06, 7.17], [-8.77, 5.05, 10.49], [-10.02, 5.77, 10.49], [-10.01, 5.78, 13.86], [-8.76, 5.06, 13.86], [-8.76, 5.06, 17.09], [-10.01, 5.78, 17.09], [-10.01, 5.77, 20.42], [-8.76, 5.05, 20.43], [-8.73, 5.08, 24.17], [-10.01, 5.77, 23.77], [-4.99, 1.44, 7.17], [-3.74, 0.72, 7.17], [-3.76, 0.71, 10.49], [-5.01, 1.44, 10.49], [-5.0, 1.44, 13.86], [-3.75, 0.72, 13.86], [-3.75, 0.72, 17.09], [-5.0, 1.44, 17.09], [-5.01, 1.44, 20.4], [-3.76, 0.72, 20.37], [-3.77, 0.72, 23.48], [-5.02, 1.44, 23.72], [-6.24, 3.61, 7.17], [-4.99, 2.89, 7.17], [-5.01, 2.88, 10.49], [-6.27, 3.6, 10.49], [-6.26, 3.61, 13.86], [-5.0, 2.89, 13.86], [-5.0, 2.89, 17.09], [-6.26, 3.61, 17.09], [-6.26, 3.61, 20.43], [-5.0, 2.88, 20.42], [-4.98, 2.88, 23.89], [-6.21, 3.62, 24.27], [-7.49, 5.78, 7.17], [-6.24, 5.06, 7.17], [-6.27, 5.05, 10.49], [-7.52, 5.77, 10.49], [-7.51, 5.78, 13.86], [-6.26, 5.06, 13.86], [-6.26, 5.06, 17.09], [-7.51, 5.78, 17.09], [-7.51, 5.78, 20.42], [-6.26, 5.05, 20.43], [-6.25, 5.08, 23.92], [-7.47, 5.78, 23.76], [-6.24, -0.72, 7.17], [-7.49, 7.22, 7.17], [-7.52, 7.21, 10.49], [-6.27, -0.73, 10.49], [-6.26, -0.72, 13.86], [-7.51, 7.22, 13.86], [-7.51, 7.22, 17.09], [-6.26, -0.72, 17.09], [-6.26, -0.73, 20.41], [-7.51, 7.22, 20.4], [-7.5, 7.21, 23.6], [-6.26, -0.73, 23.69], [-2.49, 1.44, 7.17], [-1.23, 0.72, 7.17], [-1.26, 0.71, 10.49], [-2.51, 1.44, 10.49], [-2.5, 1.44, 13.86], [-1.25, 0.72, 13.86], [-1.25, 0.72, 17.09], [-2.5, 1.44, 17.09], [-2.5, 1.45, 20.38], [-1.25, 0.72, 20.38], [-1.26, 0.71, 23.56], [-2.51, 1.44, 23.44], [-3.74, 3.61, 7.17], [-2.49, 2.89, 7.17], [-2.51, 2.88, 10.49], [-3.76, 3.6, 10.49], [-3.75, 3.61, 13.86], [-2.5, 2.89, 13.86], [-2.5, 2.89, 17.09], [-3.75, 3.61, 17.09], [-3.76, 3.61, 20.41], [-2.5, 2.89, 20.4], [-2.49, 2.88, 23.6], [-3.75, 3.61, 23.69], [-4.99, 5.78, 7.17], [-3.74, 5.06, 7.17], [-3.76, 5.05, 10.49], [-5.01, 5.77, 10.49], [-5.0, 5.78, 13.86], [-3.75, 5.06, 13.86], [-3.75, 5.06, 17.09], [-5.0, 5.78, 17.09], [-5.01, 5.77, 20.4], [-3.75, 5.06, 20.42], [-3.74, 5.05, 23.74], [-4.99, 5.78, 23.77], [-3.74, -0.72, 7.17], [-4.99, 7.22, 7.17], [-5.01, 7.21, 10.49], [-3.76, -0.73, 10.49], [-3.75, -0.72, 13.86], [-5.0, 7.22, 13.86], [-5.0, 7.22, 17.09], [-3.75, -0.72, 17.09], [-3.75, -0.72, 20.38], [-5.01, 7.22, 20.38], [-5.0, 7.22, 23.56], [-3.75, -0.73, 23.44], [-8.74, -0.72, 7.17], [-7.49, -1.44, 7.17], [-7.52, -1.45, 10.49], [-8.77, -0.73, 10.49], [-8.76, -0.72, 13.86], [-7.51, -1.44, 13.86], [-7.51, -1.44, 17.09], [-8.76, -0.72, 17.09], [-8.76, -0.73, 20.4], [-7.51, -1.45, 20.41], [-7.51, -1.47, 23.74], [-8.76, -0.74, 23.77], [-1.23, 3.61, 7.17], [-8.74, 0.72, 7.17], [-8.77, 0.71, 10.49], [-1.26, 3.6, 10.49], [-1.25, 3.61, 13.86], [-8.76, 0.72, 13.86], [-8.76, 0.72, 17.09], [-1.25, 3.61, 17.09], [-1.25, 3.61, 20.42], [-8.76, 0.72, 20.43], [-8.78, 0.7, 23.92], [-1.24, 3.58, 23.76], [-2.49, 5.78, 7.17], [-9.99, 2.89, 7.17], [-10.02, 2.88, 10.49], [-2.51, 5.77, 10.49], [-2.5, 5.78, 13.86], [-10.01, 2.89, 13.86], [-10.01, 2.89, 17.09], [-2.5, 5.78, 17.09], [-2.5, 5.78, 20.42], [-10.01, 2.89, 20.43], [-10.02, 2.85, 24.17], [-2.5, 5.77, 23.77], [-3.74, 7.95, 7.17], [-2.49, 7.22, 7.17], [-2.51, 7.21, 10.49], [-3.76, 7.94, 10.49], [-3.75, 7.95, 13.86], [-2.5, 7.22, 13.86], [-2.5, 7.22, 17.09], [-3.75, 7.95, 17.09], [-3.76, 7.94, 20.38], [-2.51, 7.22, 20.41], [-2.49, 7.21, 23.7], [-3.75, 7.94, 23.56], [-4.38, 6.5, 37.56], [-4.69, -0.55, 36.31], [-5.16, 5.14, 36.49], [-6.9, 6.15, 36.46], [-6.54, -1.29, 36.46], [-4.37, 6.5, 35.2], [-4.68, -0.55, 34.45], [-4.37, 6.5, 33.27], [-7.97, 6.77, 33.24], [-7.19, -0.9, 33.25], [-6.24, 5.77, 33.25], [-4.68, -0.54, 32.03], [-4.37, 6.5, 31.32], [-4.68, -0.55, 30.12], [-5.15, 5.13, 30.09], [-6.87, 6.13, 30.11], [-6.56, -1.27, 30.11], [-4.37, 6.49, 28.89], [-4.68, -0.52, 28.22], [-4.38, 6.49, 27.03], [-7.98, 6.76, 26.96], [-7.21, -0.9, 26.9], [-6.24, 5.76, 26.93], [-4.67, -0.54, 25.93], [-0.31, 0.54, 37.56], [-3.12, 2.16, 36.31], [-3.59, 7.85, 36.49], [-2.84, 0.19, 36.46], [-4.97, 1.42, 36.46], [-0.31, 0.54, 35.2], [-3.12, 2.16, 34.45], [-0.3, 0.54, 33.27], [-3.9, 0.81, 33.24], [-5.63, 1.81, 33.25], [-2.17, -0.18, 33.25], [-3.12, 2.17, 32.03], [-0.3, 0.54, 31.32], [-3.12, 2.16, 30.12], [-3.58, 7.85, 30.1], [-2.8, 0.18, 30.11], [-4.99, 1.44, 30.1], [-0.3, 0.54, 28.89], [-3.14, 2.15, 28.22], [-0.3, 0.55, 27.03], [-3.91, 0.82, 26.94], [-5.66, 1.83, 26.89], [-2.15, -0.2, 26.9], [-3.12, 2.15, 25.93], [-5.94, 3.79, 37.56], [-8.75, 5.41, 36.31], [-6.72, 2.43, 36.49], [-8.47, 3.44, 36.46], [-10.6, 4.67, 36.46], [-5.94, 3.79, 35.2], [-8.75, 5.41, 34.45], [-5.93, 3.79, 33.27], [-9.53, 4.06, 33.24], [-2.5, 7.23, 33.25], [-7.8, 3.07, 33.25], [-8.75, 5.42, 32.03], [-5.93, 3.79, 31.32], [-8.74, 5.41, 30.11], [-6.71, 2.43, 30.08], [-8.43, 3.42, 30.09], [-10.62, 4.69, 30.11], [-5.92, 3.78, 28.85], [-8.75, 5.45, 28.21], [-5.95, 3.79, 26.94], [-9.55, 4.07, 26.98], [-2.5, 7.23, 26.94], [-7.82, 3.08, 26.97], [-8.74, 5.37, 25.8], [-7.51, 1.08, 37.56], [-1.56, 4.87, 36.31], [-8.29, -0.27, 36.49], [-1.27, 2.9, 36.46], [-3.41, 4.13, 36.46], [-7.5, 1.08, 35.2], [-1.56, 4.87, 34.45], [-7.5, 1.08, 33.27], [-2.34, 3.52, 33.24], [-4.06, 4.52, 33.25], [-9.37, 0.36, 33.25], [-1.55, 4.87, 32.03], [-7.49, 1.08, 31.32], [-1.55, 4.87, 30.11], [-8.27, -0.27, 30.09], [-1.24, 2.89, 30.11], [-3.43, 4.15, 30.11], [-7.49, 1.07, 28.85], [-1.58, 4.85, 28.21], [-7.51, 1.1, 26.94], [-2.34, 3.53, 26.96], [-4.08, 4.53, 26.9], [-9.36, 0.36, 26.93], [-1.52, 4.88, 25.8]], "largest_force_eV_per_A": 0.201}, "run_times": ["structure search with the learned potential PET-MAD and D3 (276 atoms): 1,481 s on 16 vCPUs (AMD EPYC).", "r²SCAN+rVV10 potentials and edges of a bulk crystal in our DFT code (4 atoms): 3 s on 16 vCPUs (AMD EPYC).", "HSE06 band edges of a bulk crystal in our DFT code (4 atoms): 4 s on 16 vCPUs (AMD EPYC).", "r²SCAN+rVV10 relaxation of a slab in our DFT code, 3 runs (96 to 276 atoms): 38 to 1,346 s each on 16 vCPUs (AMD EPYC, Intel Xeon).", "r²SCAN+rVV10 single point of a slab in our DFT code (276 atoms): 214 s on 60 vCPUs (Intel Xeon).", "r²SCAN+rVV10 single point of a slab in our DFT code, 2 runs (96 to 180 atoms): 43 to 135 s each on 16 vCPUs (AMD EPYC, Intel Xeon)."]}